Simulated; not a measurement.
{"material": "amorphous Si₇₂Sc₁₅Ti₇Ta₆ oxynitride with 37% N", "family": "silicate, aluminate and oxynitride glasses", "design": {"Al": 0, "Mg": 0, "Sr": 0, "La": 0, "Y": 0, "Sc": 15, "Ta": 6, "Ti": 7, "nitrogen": 37}, "nominal_atomic_percent": {"Si": 27.17, "Sc": 5.66, "Ti": 2.64, "Ta": 2.26, "O": 39.23, "N": 23.04}, "method": "One small cell of this glass, which a learned potential quenched from the melt. r²SCAN in the DFT code relaxed the atoms without spin, in a cell whose volume the potential had set, and HSE06 was run on the result. A gap lies between a cell's highest filled and lowest empty levels at Γ, so tail and defect states count. The formation energy is from the elements' crystals and O₂ and N₂ molecules, with no correction. The quench is many orders of magnitude faster than any real melt's, and the glass has no hydrogen or pores, so a deposited film may be denser or lighter. This composition may crystallise, unmix or lose nitrogen when it is really melted.", "check_against_measurements": "None of these values has been checked against measurements.", "atoms_in_the_cell": {"N": 19, "O": 32, "Sc": 5, "Si": 22, "Ta": 2, "Ti": 2}, "shows_crystalline_order": false, "formation_energy_ev_per_atom": -2.261, "r2scan_gap_ev": 2.627, "hse06_gap_ev": 3.658, "relaxation": {"converged": true, "steps": 8, "energy_change_ev": -0.278, "largest_force_left_ev_per_angstrom": 0.049}, "structure_from_the_learned_potential": {"cubic_cell_side_angstrom": 10.189, "positions_angstrom": {"N": [[3.334, 8.44, 8.66], [5.855, 9.817, 8.434], [6.286, 1.854, 4.341], [0.902, 1.366, 6.925], [7.496, 5.768, 7.199], [9.654, 8.033, 5.486], [2.223, 8.791, 6.033], [2.48, 5.263, 2.859], [0.634, 4.374, 6.053], [3.348, 0.744, 7.468], [0.276, 4.727, 0.911], [8.779, 2.418, 5.848], [3.461, 0.585, 9.983], [6.192, 6.998, 9.143], [6.912, 7.446, 5.066], [0.896, 10.041, 9.337], [4.274, 6.692, 3.905], [2.186, 6.296, 6.93], [8.621, 0.604, 8.33]], "O": [[3.23, 7.627, 1.479], [2.563, 5.45, 9.725], [6.729, 1.686, 9.958], [8.708, 5.188, 4.796], [6.604, 1.834, 7.151], [3.356, 4.332, 5.356], [0.039, 5.762, 8.674], [9.231, 7.29, 2.495], [7.135, 8.248, 1.271], [8.197, 6.002, 0.481], [6.29, 4.633, 4.951], [2.32, 2.411, 1.621], [4.634, 1.13, 2.262], [7.201, 3.862, 2.469], [4.228, 3.48, 10.068], [0.913, 10.183, 4.452], [5.151, 9.39, 4.192], [4.749, 5.092, 8.034], [8.211, 9.416, 3.44], [9.186, 9.727, 0.962], [4.739, 3.857, 3.173], [8.503, 8.31, 9.134], [4.68, 7.802, 6.403], [2.26, 9.966, 1.821], [6.843, 4.245, 9.371], [1.604, 7.702, 3.631], [9.84, 2.91, 8.587], [2.624, 3.662, 7.845], [10.114, 3.614, 3.461], [0.971, 7.432, 0.192], [7.555, 9.99, 5.786], [3.584, 1.282, 4.624]], "Sc": [[8.894, 5.377, 2.319], [8.902, 4.428, 9.392], [6.66, 8.169, 7.527], [5.956, 3.15, 0.702], [0.019, 6.29, 6.706]], "Si": [[7.303, 1.478, 5.712], [3.576, 4.433, 8.969], [0.96, 8.594, 4.84], [3.795, 4.978, 3.933], [7.317, 5.757, 5.535], [5.19, 7.846, 4.792], [2.23, 4.644, 6.508], [6.91, 0.959, 8.532], [4.941, 0.813, 3.864], [2.846, 6.978, 2.888], [9.396, 9.744, 9.502], [7.47, 7.365, 10.133], [3.191, 1.038, 1.418], [8.195, 8.713, 4.904], [8.531, 8.676, 2.041], [3.07, 7.719, 7.081], [6.233, 3.512, 3.756], [9.657, 3.747, 5.061], [6.293, 5.476, 8.417], [4.196, 9.983, 8.623], [9.525, 1.834, 7.402], [1.017, 5.856, 10.002]], "Ta": [[2.295, 8.82, 0.185], [2.265, 0.546, 5.82]], "Ti": [[1.926, 1.329, 8.604], [1.365, 3.87, 2.211]]}}, "structure_relaxed_by_dft": {"cubic_cell_side_angstrom": 10.189, "positions_angstrom": {"N": [[3.388, 8.402, 8.682], [5.887, 9.819, 8.411], [6.279, 1.858, 4.34], [0.927, 1.419, 6.996], [7.43, 5.811, 7.162], [9.632, 8.027, 5.462], [2.18, 8.794, 6.069], [2.45, 5.23, 2.879], [0.644, 4.417, 6.048], [3.319, 0.638, 7.48], [0.289, 4.77, 0.942], [8.808, 2.414, 5.831], [3.499, 0.498, 10.02], [6.195, 6.992, 9.165], [6.91, 7.441, 4.996], [0.91, 9.971, 9.342], [4.226, 6.674, 3.934], [2.218, 6.299, 6.92], [8.635, 0.592, 8.315]], "O": [[3.207, 7.581, 1.485], [2.573, 5.43, 9.746], [6.742, 1.692, 9.927], [8.711, 5.191, 4.765], [6.63, 1.843, 7.13], [3.355, 4.305, 5.362], [0.049, 5.769, 8.687], [9.239, 7.352, 2.497], [7.133, 8.29, 1.279], [8.16, 6.007, 0.542], [6.292, 4.638, 4.917], [2.299, 2.384, 1.592], [4.623, 1.113, 2.282], [7.185, 3.838, 2.447], [4.238, 3.444, 10.034], [0.917, 10.183, 4.47], [5.121, 9.377, 4.193], [4.736, 5.095, 8.033], [8.21, 9.481, 3.422], [9.205, 9.749, 0.94], [4.722, 3.85, 3.164], [8.487, 8.291, 9.147], [4.698, 7.798, 6.4], [2.255, 9.949, 1.827], [6.855, 4.281, 9.352], [1.591, 7.691, 3.655], [9.71, 2.96, 8.572], [2.617, 3.664, 7.848], [10.148, 3.617, 3.475], [0.96, 7.442, 0.179], [7.56, 9.994, 5.766], [3.58, 1.284, 4.64]], "Sc": [[8.901, 5.456, 2.347], [8.902, 4.477, 9.424], [6.689, 8.149, 7.55], [5.982, 3.166, 0.642], [0.103, 6.332, 6.723]], "Si": [[7.321, 1.475, 5.688], [3.577, 4.419, 8.961], [0.951, 8.599, 4.847], [3.784, 4.959, 3.944], [7.318, 5.765, 5.503], [5.185, 7.833, 4.782], [2.248, 4.644, 6.52], [6.929, 0.958, 8.502], [4.925, 0.808, 3.879], [2.81, 6.951, 2.898], [9.404, 9.715, 9.475], [7.449, 7.372, 10.171], [3.191, 1.016, 1.434], [8.193, 8.72, 4.867], [8.526, 8.735, 2.027], [3.088, 7.742, 7.096], [6.222, 3.51, 3.728], [9.669, 3.765, 5.064], [6.275, 5.489, 8.399], [4.232, 9.938, 8.647], [9.528, 1.85, 7.413], [1.041, 5.88, 10.001]], "Ta": [[2.324, 8.818, 0.204], [2.233, 0.575, 5.828]], "Ti": [[1.934, 1.276, 8.622], [1.356, 3.854, 2.202]]}}, "run_times": ["a learned potential's quench at 7 K/ps in LAMMPS, 4 melts to a run, 4 runs (400 to 403 atoms): 4,776 to 5,727 s each on 4 vCPUs (AMD EPYC).", "a learned potential's quench of 6 small cells in LAMMPS (82 atoms): 373 s on 4 vCPUs (AMD EPYC).", "r²SCAN relaxation, 6 runs (77 to 82 atoms): 51 to 88 s each on 16 vCPUs (AMD EPYC, Intel Xeon).", "r²SCAN single point, 6 runs (77 to 82 atoms): 9 to 15 s each on 16 vCPUs (Intel Xeon).", "HSE06 single point, 6 runs (77 to 82 atoms): 15 to 36 s each on 16 vCPUs (Intel Xeon)."]}